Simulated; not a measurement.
{"series": "The 180° wall on (010), with the tetragonal pattern reversed and the polar layers in register, which is locally Pbca, moving so that the threefold oxygens pass through the cations' plane, into the next tetrahedron along c, in HfO₂, a bulk crystal strained across its polar axis, by +1% in both directions, with c relaxed, as in a film, with a defect at (0.25, 0.25, 0.25) of the non-polar parent's cell, in a supercell of 168 sites", "what_changes": "the defect", "about": "These values are gathered from the members' own records, and the series may have further members that aren't given here. A pair of members is compared in the methods that have both. The methods disagree on it if two put it in opposite orders, each by more than any stated margin, and it's otherwise too close to tell if one is within that margin. Signs are counted likewise. A percentage is null where the mean size is within the margin. Agreement between methods doesn't show that they're right.", "quantities": [{"quantity": "the defect's binding energy to the wall, in eV", "methods_and_checks": ["Plane-wave PAW DFT at 0 K in the DFT code. The structures are r²SCAN+rVV10's, and the other methods are single points on those, scaled to their own lattices. No measured binding energy was found. In cells of 1.5 to 2.25 times the area, those of 54 cases in wurtzites changed on average by 7% of their mean size (one more took another form), three in PbTiO₃ by 27% and nine in HfO₂ by 23%."], "members": [{"member": "N in place of O, with a charge of −1", "r²SCAN+rVV10": 0.016, "r²SCAN": 0.029, "PBEsol": 0.018, "LDA": 0.008, "HSE06": 0.038}, {"member": "a vacancy of O, neutral", "r²SCAN+rVV10": 0.006, "r²SCAN": 0.007, "PBEsol": 0.015, "LDA": 0.014, "HSE06": 0.007}, {"member": "a vacancy of O, with a charge of +2", "r²SCAN+rVV10": -0.001, "r²SCAN": 0.001, "PBEsol": 0.0, "LDA": -0.002, "HSE06": 0.002}], "agreement": {"margin": 0.02, "all methods": {"on_each_member's_sign": {"agree": 0, "disagree": 0, "too_close_to_tell": 3}, "on_each_pair's_order": {"agree": 0, "disagree": 0, "too_close_to_tell": 3}}, "r²SCAN against r²SCAN+rVV10": {"on_each_member's_sign": {"agree": 0, "disagree": 0, "too_close_to_tell": 3}, "on_each_pair's_order": {"agree": 0, "disagree": 0, "too_close_to_tell": 3}, "mean_difference": 0.00533, "mean_absolute_difference_as_percent_of_the_mean_size": null, "mean_absolute_difference_in_changes_between_members_as_percent_of_their_mean_size": null}, "PBEsol against r²SCAN+rVV10": {"on_each_member's_sign": {"agree": 0, "disagree": 0, "too_close_to_tell": 3}, "on_each_pair's_order": {"agree": 0, "disagree": 0, "too_close_to_tell": 3}, "mean_difference": 0.004, "mean_absolute_difference_as_percent_of_the_mean_size": null, "mean_absolute_difference_in_changes_between_members_as_percent_of_their_mean_size": null}, "LDA against r²SCAN+rVV10": {"on_each_member's_sign": {"agree": 0, "disagree": 0, "too_close_to_tell": 3}, "on_each_pair's_order": {"agree": 0, "disagree": 0, "too_close_to_tell": 3}, "mean_difference": -0.000333, "mean_absolute_difference_as_percent_of_the_mean_size": null, "mean_absolute_difference_in_changes_between_members_as_percent_of_their_mean_size": null}, "HSE06 against r²SCAN+rVV10": {"on_each_member's_sign": {"agree": 0, "disagree": 0, "too_close_to_tell": 3}, "on_each_pair's_order": {"agree": 0, "disagree": 0, "too_close_to_tell": 3}, "mean_difference": 0.00867, "mean_absolute_difference_as_percent_of_the_mean_size": null, "mean_absolute_difference_in_changes_between_members_as_percent_of_their_mean_size": null}}}, {"quantity": "the barrier of the step through the defect, as the mean of its two directions, less the clean wall's, in eV", "methods_and_checks": ["Plane-wave PAW DFT at 0 K in the DFT code. The structures are r²SCAN+rVV10's, and the other methods are single points on those, scaled to their own lattices. These barriers are for a periodic cell, and none has been checked against a measurement. In AlN eight defects' effects on one changed by 100% of their mean size, on average, in a cell of twice the area."], "members": [{"member": "N in place of O, with a charge of −1", "r²SCAN+rVV10": 0.028, "r²SCAN": 0.03, "PBEsol": 0.031, "LDA": 0.03, "HSE06": 0.03}, {"member": "a vacancy of O, neutral", "r²SCAN+rVV10": 0.038, "r²SCAN": 0.04, "PBEsol": 0.029, "LDA": 0.027, "HSE06": 0.037}, {"member": "a vacancy of O, with a charge of +2", "r²SCAN+rVV10": 0.457, "r²SCAN": 0.471, "PBEsol": 0.396, "LDA": 0.37, "HSE06": 0.474}], "agreement": {"margin": 0.02, "all methods": {"on_each_member's_sign": {"agree": 3, "disagree": 0}, "on_each_pair's_order": {"agree": 2, "disagree": 0, "too_close_to_tell": 1}}, "r²SCAN against r²SCAN+rVV10": {"on_each_member's_sign": {"agree": 3, "disagree": 0}, "on_each_pair's_order": {"agree": 2, "disagree": 0, "too_close_to_tell": 1}, "mean_difference": 0.006, "mean_absolute_difference_as_percent_of_the_mean_size": 3.4, "mean_absolute_difference_in_changes_between_members_as_percent_of_their_mean_size": 2.8}, "PBEsol against r²SCAN+rVV10": {"on_each_member's_sign": {"agree": 3, "disagree": 0}, "on_each_pair's_order": {"agree": 2, "disagree": 0, "too_close_to_tell": 1}, "mean_difference": -0.0223, "mean_absolute_difference_as_percent_of_the_mean_size": 14.0, "mean_absolute_difference_in_changes_between_members_as_percent_of_their_mean_size": 14.9}, "LDA against r²SCAN+rVV10": {"on_each_member's_sign": {"agree": 3, "disagree": 0}, "on_each_pair's_order": {"agree": 2, "disagree": 0, "too_close_to_tell": 1}, "mean_difference": -0.032, "mean_absolute_difference_as_percent_of_the_mean_size": 19.1, "mean_absolute_difference_in_changes_between_members_as_percent_of_their_mean_size": 20.7}, "HSE06 against r²SCAN+rVV10": {"on_each_member's_sign": {"agree": 3, "disagree": 0}, "on_each_pair's_order": {"agree": 2, "disagree": 0, "too_close_to_tell": 1}, "mean_difference": 0.006, "mean_absolute_difference_as_percent_of_the_mean_size": 3.8, "mean_absolute_difference_in_changes_between_members_as_percent_of_their_mean_size": 4.2}}}, {"quantity": "the highest climb to pass the defect, in the harder direction, less the clean wall's barrier, in eV", "methods_and_checks": ["Plane-wave PAW DFT at 0 K in the DFT code. The structures are r²SCAN+rVV10's, and the other methods are single points on those, scaled to their own lattices. These barriers are for a periodic cell, and none has been checked against a measurement. In AlN eight defects' effects on one changed by 100% of their mean size, on average, in a cell of twice the area."], "members": [{"member": "N in place of O, with a charge of −1", "r²SCAN+rVV10": 0.104, "r²SCAN": 0.112, "PBEsol": 0.1, "LDA": 0.096, "HSE06": 0.118}, {"member": "a vacancy of O, neutral", "r²SCAN+rVV10": 0.042, "r²SCAN": 0.043, "PBEsol": 0.035, "LDA": 0.032, "HSE06": 0.039}, {"member": "a vacancy of O, with a charge of +2", "r²SCAN+rVV10": 0.516, "r²SCAN": 0.533, "PBEsol": 0.46, "LDA": 0.441, "HSE06": 0.544}], "agreement": {"margin": 0.02, "all methods": {"on_each_member's_sign": {"agree": 3, "disagree": 0}, "on_each_pair's_order": {"agree": 3, "disagree": 0}}, "r²SCAN against r²SCAN+rVV10": {"on_each_member's_sign": {"agree": 3, "disagree": 0}, "on_each_pair's_order": {"agree": 3, "disagree": 0}, "mean_difference": 0.00867, "mean_absolute_difference_as_percent_of_the_mean_size": 3.9, "mean_absolute_difference_in_changes_between_members_as_percent_of_their_mean_size": 3.4}, "PBEsol against r²SCAN+rVV10": {"on_each_member's_sign": {"agree": 3, "disagree": 0}, "on_each_pair's_order": {"agree": 3, "disagree": 0}, "mean_difference": -0.0223, "mean_absolute_difference_as_percent_of_the_mean_size": 10.1, "mean_absolute_difference_in_changes_between_members_as_percent_of_their_mean_size": 11.0}, "LDA against r²SCAN+rVV10": {"on_each_member's_sign": {"agree": 3, "disagree": 0}, "on_each_pair's_order": {"agree": 3, "disagree": 0}, "mean_difference": -0.031, "mean_absolute_difference_as_percent_of_the_mean_size": 14.0, "mean_absolute_difference_in_changes_between_members_as_percent_of_their_mean_size": 14.1}, "HSE06 against r²SCAN+rVV10": {"on_each_member's_sign": {"agree": 3, "disagree": 0}, "on_each_pair's_order": {"agree": 3, "disagree": 0}, "mean_difference": 0.013, "mean_absolute_difference_as_percent_of_the_mean_size": 6.8, "mean_absolute_difference_in_changes_between_members_as_percent_of_their_mean_size": 6.5}}}]}